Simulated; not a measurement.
{"subject": "a clean grain boundary", "material": "RuAl (CsCl type)", "boundary": "Σ3 (110)/(114)[1-10] asymmetric tilt boundary", "method": "Plane-wave PAW DFT in our DFT code, at 0 K, without vibrations or spin–orbit coupling. The cell is a periodic bicrystal of 80 atoms, with two equivalent boundaries about 14 Å apart. r²SCAN relaxed its atoms (to 0.01 eV/Å, from a shaken start in place of the program's test for saddles) and its third vector, with the other two held at r²SCAN's bulk lattice. The boundary's energy is the bicrystal's excess over the perfect crystal, on the same k-points in the plane. The work of separation is the energy to part one boundary into two faces in 2 times its repeat, so it has no plastic work and no larger reconstruction. The faces are as the cut leaves them, and may keep part of the boundary. They may also be rough, or rebuild within that repeat as they relax. r²SCAN relaxed the faces on a coarser mesh, and their energy is on one as fine as the bicrystal's. The values in PBEsol and RPBE are single points on r²SCAN's structures, scaled evenly to each method's own bulk volume. The bicrystal's mesh has 96 k-points, a Gaussian smearing of 0.15 eV is extrapolated to none, and the smooth cutoff's middle is 450 eV in r²SCAN, 450 eV in PBEsol and 450 eV in RPBE. The search for lower electronic states was on for these energies.", "search": "Potentials only proposed the structures. 288 trials, many with annealing, varied the grains' slide and the boundary's number of atoms, in repeats of up to 2 coincidence cells, at the crystal's own composition. Most ran on the learned potential NEP89, and the learned potential PET-MAD ranked the best. The first two searches, which were independent, ended on the same energy. r²SCAN relaxed 4 candidates, and this is the lowest that ended soundly, or the simplest within 0.003 J/m² plus 0.7% of it. The cut is the weakest that the potential found in 682 trials, in the boundary's own repeat and a larger one. It tried flat and wavy cuts, and others from annealing which side each atom goes to, on a fitted count of broken bonds.", "lab_check": "Our energies of conducting compounds' boundaries have no lab check, as we found no usable measurement.", "our_tests": "These are of samples from all our crystals. Of 62 boundaries searched again, about three times as long and from other seeds, 4 fell by 3 to 5% in energy and no other by over 1%. In 30, grains 1.7 times as thick changed the energy by 1.3% on average (at most 6.5%), and the excess volume by 0.03 Å (10% of its mean). Relaxing 13 again, with no symmetry and the program's own tolerances and test for saddles, left 12 within 0.5%, while one grain of the other transformed. On six, VASP's r²SCAN was within 3% of our DFT code's in the work of separation, and in the energy within 4%, or 0.003 J/m² for a twin of 0.02.", "doubts": ["Its work of separation is an upper bound, as a larger repeat or a further search may find a weaker cut."], "geometry": {"disorientation_deg": 60, "lower_grain's_directions": {"x": "[1-10]", "y": "[00-1]"}, "r²SCAN_lattice_constants_A": [2.983, 2.983, 2.983], "in_series": ["the misorientation of the (111) twin, on other planes through [1-10], at 35.3° (the plane's inclination to (111))"]}, "boundary_energy_J_m2": {"r²SCAN": 1.485, "PBEsol": 1.493, "RPBE": 1.332}, "work_of_separation_J_m2": {"r²SCAN": 3.55, "PBEsol": 3.79, "RPBE": 3.02}, "agreement": "The methods agree on the sign of the boundary's energy, and span 11% of r²SCAN's value. The methods agree on the sign of the work of separation, and span 22% of r²SCAN's value.", "r²SCAN_plain_faces": {"about": "r²SCAN relaxed the perfect crystal's slab, 14 Å thick or more and in its smallest repeat, at the flat cut on this plane that the potential found weakest. Where the grains' planes differ, it's the mean of their two slabs. The work to those faces is the work of that cleaving less the boundary's energy.", "work_of_cleaving_the_perfect_crystal_J_m2": 5.15, "work_of_separation_to_those_faces_J_m2": 3.66}, "r²SCAN_form": {"about": "A bond joins unlike atoms within 3.23 Å, so any between like atoms go uncounted. An atom is disturbed if its nearest shells, of twelve or more atoms, lie, as a root mean square, over a tenth of the shortest bond from their places in either grain. A hole's radius is the distance from its middle to the nearest nucleus. Counts are for one boundary.", "excess_volume_A3_per_A2": 0.33, "repeat_in_coincidence_cells": 1, "repeat's_area_A2": 37.8, "the_boundary's_plane_is": "no mirror or glide plane", "disturbed_atoms_per_nm2": 37.1, "net_bonds_missing_per_nm2": 15.9, "bonds_cut_in_separation_per_nm2": 30.5, "shortest_distances_A": {"bicrystal": {"Al–Al": 2.49, "Al–Ru": 2.42, "Ru–Ru": 2.32}, "bulk": {"Al–Al": 2.98, "Al–Ru": 2.58, "Ru–Ru": 2.98}}, "roomiest_hole's_radius_A": {"bicrystal": 2.09, "bulk": 1.67}}, "r²SCAN_sites": {"about": "The 12 most disturbed of the boundary's unlike sites, and then the bulk's.", "columns": ["element", "height_over_the_boundary_A", "in_each_repeat", "bonds", "shortest_bond_A", "mean_bond_A", "voronoi_volume_A3"], "rows": [["Ru", 0.48, 1, 6, 2.52, 2.67, 13.5], ["Al", 0.56, 1, 6, 2.43, 2.58, 13.5], ["Ru", 0.8, 1, 7, 2.57, 2.7, 15.1], ["Al", -1.59, 1, 7, 2.42, 2.58, 13.1], ["Ru", -1.2, 1, 9, 2.58, 2.69, 14.4], ["Al", 0.97, 1, 7, 2.56, 2.65, 15.4], ["Ru", -1.42, 1, 7, 2.56, 2.63, 13.8], ["Al", -1.37, 1, 9, 2.59, 2.66, 14.3], ["Al", -1.49, 1, 6, 2.5, 2.55, 14.8], ["Ru", -1.31, 1, 6, 2.5, 2.59, 14.5], ["Al", 2.54, 1, 8, 2.48, 2.59, 13.4], ["Ru", 1.65, 1, 7, 2.45, 2.54, 14.2], ["Ru", "bulk", null, 8, 2.58, 2.58, 13.3], ["Al", "bulk", null, 8, 2.58, 2.58, 13.3]]}, "r²SCAN_other_forms": [{"repeat_in_coincidence_cells": 1, "boundary_energy_J_m2": 1.497, "excess_volume_A3_per_A2": 0.24}, {"repeat_in_coincidence_cells": 2, "boundary_energy_J_m2": 1.584, "excess_volume_A3_per_A2": 0.27}], "r²SCAN_structure": {"about": "The relaxed bicrystal, in Cartesian Å. One boundary lies at z = 14.39, and the other at about -1.", "cell": [[4.219, 0.0, 0.0], [0.0, 8.949, 0.0], [0.0, 0.663, 28.782]], "atoms": ["Ru 0.00 0.03 0.11", "Ru 0.00 6.07 0.22", "Al 2.11 4.53 0.28", "Ru 0.00 2.93 0.33", "Al 2.11 1.48 0.41", "Al 2.11 7.39 0.50", "Ru 2.11 3.01 2.38", "Al 0.00 4.52 2.41", "Ru 2.11 8.95 2.44", "Al 0.00 7.48 2.44", "Ru 2.11 5.95 2.45", "Al 0.00 1.44 2.48", "Ru 0.00 2.99 4.53", "Al 2.11 1.50 4.53", "Ru 0.00 5.97 4.54", "Al 2.11 7.46 4.55", "Al 2.11 4.46 4.55", "Ru 0.00 8.94 4.56", "Al 0.00 1.50 6.64", "Ru 2.11 2.98 6.65", "Al 0.00 4.47 6.65", "Ru 2.11 8.95 6.65", "Ru 2.11 5.97 6.65", "Al 0.00 7.45 6.66", "Ru 0.00 8.96 8.75", "Al 2.11 4.49 8.76", "Al 2.11 1.49 8.76", "Ru 0.00 2.98 8.76", "Al 2.11 7.45 8.77", "Ru 0.00 5.96 8.78", "Al 0.00 7.51 10.82", "Ru 2.11 3.00 10.86", "Al 0.00 1.47 10.86", "Ru 2.11 8.94 10.86", "Al 0.00 4.43 10.89", "Ru 2.11 5.94 10.92", "Al 2.11 1.56 12.80", "Al 2.11 7.47 12.90", "Ru 0.00 6.02 12.97", "Al 2.11 4.42 13.02", "Ru 0.00 2.88 13.08", "Ru 0.00 8.92 13.20", "Ru 0.00 4.69 14.87", "Al 2.11 9.26 14.95", "Ru 2.11 2.95 15.19", "Al 0.00 7.38 15.36", "Ru 0.00 0.90 16.04", "Al 2.11 5.33 16.18", "Ru 2.11 7.79 16.88", "Al 0.00 3.24 16.93", "Ru 0.00 5.83 17.45", "Al 2.11 1.37 17.50", "Al 0.00 8.34 18.20", "Ru 2.11 3.81 18.24", "Al 2.11 6.27 18.95", "Ru 0.00 1.82 18.96", "Ru 2.11 8.79 19.63", "Al 0.00 4.32 19.64", "Ru 0.00 6.80 20.33", "Al 2.11 2.32 20.36", "Al 0.00 9.28 21.04", "Ru 2.11 4.81 21.04", "Al 2.11 7.29 21.73", "Ru 0.00 2.81 21.76", "Al 0.00 5.29 22.45", "Ru 2.11 0.82 22.45", "Ru 0.00 7.80 23.12", "Al 2.11 3.34 23.14", "Ru 2.11 5.80 23.85", "Al 0.00 1.28 23.88", "Al 2.11 8.24 24.59", "Ru 0.00 3.78 24.64", "Al 0.00 6.37 25.15", "Ru 2.11 1.83 25.20", "Al 2.11 4.29 25.90", "Ru 0.00 8.71 26.04", "Al 0.00 2.24 26.73", "Ru 2.11 6.66 26.89", "Al 2.11 9.30 27.13", "Ru 0.00 4.93 27.21"]}, "notes_on_the_results": {"doubts": ["In r²SCAN, PBEsol and RPBE the cleaved cell is spin-polarised."]}, "run_times": ["search for the boundary's low forms, on the learned potential NEP89 (in LAMMPS) and the learned potential PET-MAD, 2 runs: 291 to 392 s each on 16 vCPUs (AMD EPYC).", "r²SCAN relaxation of the bulk, in our DFT code (2 atoms): 21 s on 16 vCPUs (AMD EPYC).", "r²SCAN relaxation of one form of the boundary, with single points of it and of the perfect crystal, in our DFT code, 3 runs (72 to 82 atoms): 173 to 301 s each on 16 vCPUs (AMD EPYC).", "r²SCAN relaxation of one form of the boundary, with single points of it and of the perfect crystal, in our DFT code (156 atoms): 298 s on 32 vCPUs (AMD EPYC).", "r²SCAN single points of the bicrystal and the perfect crystal, in our DFT code, 2 runs (72 to 80 atoms): 580 to 790 s each on 16 vCPUs (AMD EPYC).", "search for the weakest cut, on the learned potential PET-MAD, 2 runs (80 to 160 atoms): 61 to 102 s each on 16 vCPUs (AMD EPYC).", "r²SCAN relaxation and single point of the cleaved cell, in our DFT code (80 atoms): 1,866 s on 16 vCPUs (AMD EPYC).", "search for the weakest cut, by annealing on broken bonds and then on the learned potential PET-MAD, 2 runs (80 to 160 atoms): 87 to 329 s each on 16 vCPUs (AMD EPYC, Intel Xeon).", "r²SCAN relaxation and single point of the cleaved cell, in our DFT code, 2 runs (40 to 160 atoms): 42 to 223 s each on one H100.", "PBEsol relaxation of the bulk, in our DFT code (2 atoms): 11 s on 16 vCPUs (AMD EPYC).", "PBEsol single points of the bicrystal and the perfect crystal, in our DFT code (80 atoms): 362 s on 16 vCPUs (AMD EPYC).", "PBEsol single point of the cleaved cell, in our DFT code (160 atoms): 36 s on one H100.", "RPBE relaxation of the bulk, in our DFT code (2 atoms): 16 s on 16 vCPUs (AMD EPYC).", "RPBE single points of the bicrystal and the perfect crystal, in our DFT code (80 atoms): 341 s on 16 vCPUs (AMD EPYC).", "RPBE single point of the cleaved cell, in our DFT code (160 atoms): 105 s on one H100.", "r²SCAN single points of the bicrystal and the perfect crystal, in our DFT code (156 atoms): 1,689 s on 32 vCPUs (AMD EPYC).", "search for the perfect crystal's weakest flat cut, on the learned potential PET-MAD (14 atoms): 24 s on 8 vCPUs (AMD EPYC).", "r²SCAN relaxation and single point of the cleaved cell, in our DFT code (14 atoms): 494 s on 8 vCPUs (Intel Xeon)."]}